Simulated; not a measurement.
{"series": "incorporation of an adatom, as the top layers change (dopant: Sb; crystal: Si; face: (001)-2×1; cover: none)", "what_changes": "the top layers", "about": "These values are gathered from the members' own records, and the series may have further members that aren't given here. A pair of members is compared in the methods that have both. The methods disagree on it if two put it in opposite orders, each by more than any stated margin, and it's otherwise too close to tell if one is within that margin. Signs are counted likewise. A percentage is null where the mean size is within the margin. Agreement between methods doesn't show that they're right.", "quantities": [{"quantity": "the incorporation energy, in eV", "methods_and_checks": ["Plane-wave PAW DFT on slabs in the DFT code, with no zero-point terms. A learned potential proposed the structures, r²SCAN+rVV10 converged them, and any other method is a single point on those. This sort of energy hasn't been checked against measurements. RPBE has no dispersion term, so can put a state that dispersion binds, as it does a large adsorbed molecule, far too high. The methods' agreement is therefore also counted without it."], "members": [{"member": "the crystal's own", "r²SCAN+rVV10": -0.3, "HSE06-D3(BJ)": -0.34, "rev-vdW-DF2": -0.28, "RPBE": -0.1}, {"member": "with its top layer of As", "note": "Its own record lists a doubt.", "r²SCAN+rVV10": 0.12, "HSE06-D3(BJ)": 0.07, "rev-vdW-DF2": 0.12, "RPBE": 0.15}, {"member": "with its top layer of Ge", "r²SCAN+rVV10": -0.32, "HSE06-D3(BJ)": -0.32, "rev-vdW-DF2": -0.39, "RPBE": -0.38}], "agreement": {"margin": 0.03, "all methods but RPBE": {"on_each_member's_sign": {"agree": 3, "disagree": 0}, "on_each_pair's_order": {"agree": 2, "disagree": 0, "too_close_to_tell": 1}}, "all methods": {"on_each_member's_sign": {"agree": 3, "disagree": 0}, "on_each_pair's_order": {"agree": 2, "disagree": 0, "too_close_to_tell": 1}}, "HSE06-D3(BJ) against r²SCAN+rVV10": {"on_each_member's_sign": {"agree": 3, "disagree": 0}, "on_each_pair's_order": {"agree": 2, "disagree": 0, "too_close_to_tell": 1}, "mean_difference": -0.03, "mean_absolute_difference_as_percent_of_the_mean_size": 12.2, "mean_absolute_difference_in_changes_between_members_as_percent_of_their_mean_size": 11.4}, "rev-vdW-DF2 against r²SCAN+rVV10": {"on_each_member's_sign": {"agree": 3, "disagree": 0}, "on_each_pair's_order": {"agree": 2, "disagree": 0, "too_close_to_tell": 1}, "mean_difference": -0.0167, "mean_absolute_difference_as_percent_of_the_mean_size": 12.2, "mean_absolute_difference_in_changes_between_members_as_percent_of_their_mean_size": 20.5}, "RPBE against r²SCAN+rVV10": {"on_each_member's_sign": {"agree": 3, "disagree": 0}, "on_each_pair's_order": {"agree": 2, "disagree": 0, "too_close_to_tell": 1}, "mean_difference": 0.0567, "mean_absolute_difference_as_percent_of_the_mean_size": 39.2, "mean_absolute_difference_in_changes_between_members_as_percent_of_their_mean_size": 59.1}}}]}